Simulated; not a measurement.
{"material": "amorphous La₅₀Si₂₈Al₂₂ oxide", "family": "silicate, aluminate and oxynitride glasses", "design": {"Al": 22, "Mg": 0, "Sr": 0, "La": 50, "Y": 0, "Sc": 0, "Ta": 0, "Ti": 0, "nitrogen": 0}, "nominal_atomic_percent": {"La": 18.94, "Si": 10.61, "Al": 8.33, "O": 62.12}, "method": "One small cell of this glass, which a learned potential quenched from the melt. r²SCAN in the DFT code relaxed the atoms without spin, in a cell whose volume the potential had set, and HSE06 was run on the result. A gap lies between a cell's highest filled and lowest empty levels at Γ, so tail and defect states count. The formation energy is from the elements' crystals and O₂ and N₂ molecules, with no correction. The quench is many orders of magnitude faster than any real melt's, and the glass has no hydrogen or pores, so a deposited film may be denser or lighter. This composition may crystallise or unmix when it is really melted.", "check_against_measurements": "None of these values has been checked against measurements.", "atoms_in_the_cell": {"Al": 7, "La": 15, "O": 49, "Si": 8}, "shows_crystalline_order": false, "formation_energy_ev_per_atom": -3.393, "r2scan_gap_ev": 4.591, "hse06_gap_ev": 5.607, "relaxation": {"converged": true, "steps": 12, "energy_change_ev": -0.261, "largest_force_left_ev_per_angstrom": 0.03}, "structure_from_the_learned_potential": {"cubic_cell_side_angstrom": 10.491, "positions_angstrom": {"Al": [[7.037, 4.615, 1.856], [6.848, 3.647, 6.605], [0.904, 3.067, 0.113], [9.115, 4.202, 4.631], [3.833, 2.381, 5.8], [9.476, 5.131, 1.612], [8.51, 8.628, 3.183]], "La": [[1.51, 7.925, 1.212], [7.215, 0.403, 4.935], [7.472, 7.441, 6.146], [0.307, 9.286, 5.81], [9.001, 1.731, 8.262], [4.561, 7.685, 8.674], [2.332, 4.137, 3.239], [3.095, 0.624, 2.823], [8.304, 8.839, 9.894], [2.089, 0.678, 8.632], [8.544, 5.271, 9.074], [4.493, 3.624, 9.316], [10.013, 0.825, 2.109], [4.734, 7.581, 3.586], [1.472, 4.682, 7.303]], "O": [[0.306, 1.124, 6.73], [1.272, 2.574, 1.806], [7.92, 4.769, 5.77], [9.25, 10.011, 3.988], [5.376, 0.872, 0.854], [7.474, 1.208, 2.552], [6.672, 3.167, 0.923], [8.485, 4.396, 2.953], [7.315, 7.181, 8.43], [3.819, 9.962, 9.694], [3.669, 9.415, 4.454], [0.445, 6.948, 7.271], [0.267, 6.047, 2.357], [2.067, 3.695, 9.456], [7.909, 0.926, 10.433], [3.481, 2.353, 7.578], [5.619, 5.517, 2.323], [3.993, 5.483, 7.614], [6.758, 3.888, 8.336], [10.151, 7.172, 9.85], [7.495, 2.054, 6.43], [0.306, 9.323, 8.483], [9.142, 7.243, 4.137], [3.789, 3.952, 1.229], [3.752, 2.495, 3.993], [2.174, 7.533, 9.32], [5.246, 8.833, 6.573], [3.112, 5.343, 5.156], [9.91, 3.789, 7.871], [8.003, 5.738, 0.87], [1.376, 10.08, 1.615], [1.863, 2.947, 5.602], [8.419, 9.532, 6.57], [5.505, 6.334, 5.525], [4.732, 0.811, 5.802], [6.037, 8.864, 10.358], [0.288, 1.553, 9.905], [4.73, 5.916, 10.281], [0.145, 5.185, 4.763], [9.07, 8.843, 1.553], [9.841, 2.588, 4.631], [6.862, 8.586, 3.817], [1.176, 0.735, 4.288], [2.715, 9.721, 6.872], [10.034, 4.136, 0.342], [4.154, 9.176, 1.726], [1.23, 7.735, 4.068], [5.144, 3.758, 5.975], [3.211, 6.37, 2.044]], "Si": [[0.133, 6.593, 3.93], [0.682, 7.74, 8.68], [4.879, 9.834, 0.424], [0.656, 1.878, 5.319], [6.893, 1.547, 1.08], [4.432, 5.278, 6.051], [4.074, 9.808, 5.987], [4.33, 5.456, 1.269]]}}, "structure_relaxed_by_dft": {"cubic_cell_side_angstrom": 10.491, "positions_angstrom": {"Al": [[7.057, 4.646, 1.768], [7.009, 3.651, 6.66], [0.953, 2.987, 0.192], [9.102, 4.187, 4.53], [4.146, 2.325, 5.842], [9.508, 5.216, 1.52], [8.442, 8.64, 3.168]], "La": [[1.634, 7.941, 1.118], [7.308, 0.445, 4.963], [7.51, 7.423, 6.115], [0.298, 9.312, 5.776], [8.956, 1.77, 8.379], [4.63, 7.642, 8.683], [2.288, 4.135, 3.373], [3.001, 0.683, 2.754], [8.257, 8.878, 9.861], [2.03, 0.786, 8.544], [8.733, 5.371, 8.958], [4.596, 3.618, 9.387], [9.922, 0.821, 2.096], [4.701, 7.627, 3.647], [1.588, 4.535, 7.319]], "O": [[0.163, 1.129, 6.683], [1.308, 2.516, 1.89], [8.036, 4.775, 5.79], [9.241, 10.002, 3.951], [5.288, 0.883, 0.914], [7.397, 1.246, 2.588], [6.609, 3.171, 0.905], [8.506, 4.437, 2.848], [7.264, 7.22, 8.411], [3.704, 10.072, 9.711], [3.803, 9.607, 4.399], [0.239, 6.779, 7.394], [0.217, 6.24, 2.262], [2.212, 3.335, 9.516], [7.803, 0.929, 10.468], [3.371, 2.525, 7.395], [5.669, 5.542, 2.336], [4.202, 5.431, 7.66], [6.943, 3.878, 8.395], [10.193, 7.305, 9.931], [7.57, 2.038, 6.517], [0.356, 9.294, 8.367], [9.163, 7.317, 4.147], [3.808, 3.895, 1.328], [3.678, 2.426, 4.16], [2.194, 7.465, 9.196], [5.124, 8.696, 6.546], [3.177, 5.224, 5.288], [10.02, 3.73, 7.954], [8.018, 5.725, 0.74], [1.287, 10.001, 1.68], [1.426, 3.132, 5.489], [8.417, 9.492, 6.55], [5.565, 6.272, 5.441], [4.957, 0.766, 6.009], [5.957, 8.941, 10.3], [0.219, 1.498, 10.022], [4.703, 5.847, 10.342], [0.104, 5.179, 4.578], [8.879, 8.908, 1.525], [9.58, 2.478, 4.52], [6.828, 8.589, 3.867], [1.084, 0.769, 4.281], [2.703, 9.853, 6.761], [10.22, 4.235, 0.315], [4.054, 9.134, 1.661], [1.302, 7.659, 4.172], [5.337, 3.725, 5.99], [3.231, 6.328, 2.13]], "Si": [[0.125, 6.639, 3.867], [0.67, 7.717, 8.656], [4.785, 9.87, 0.404], [0.446, 1.897, 5.263], [6.815, 1.554, 1.124], [4.563, 5.214, 6.083], [4.118, 9.846, 5.985], [4.339, 5.406, 1.362]]}}, "run_times": ["a learned potential's quench at 7 K/ps in LAMMPS, 4 melts to a run, 4 runs (399 to 404 atoms): 3,687 to 3,873 s each on 4 vCPUs (Intel Xeon).", "a learned potential's quench of 6 small cells in LAMMPS (79 atoms): 157 s on 4 vCPUs (AMD EPYC).", "r²SCAN relaxation, 6 runs (79 to 82 atoms): 35 to 109 s each on 16 vCPUs (AMD EPYC, Intel Xeon).", "r²SCAN single point, 6 runs (79 to 82 atoms): 6 to 12 s each on 16 vCPUs (AMD EPYC).", "HSE06 single point, 6 runs (79 to 82 atoms): 14 to 19 s each on 16 vCPUs (AMD EPYC)."]}